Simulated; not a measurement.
{"formula": "MnFe2Rh3", "space_group": "P4/mmm", "property": "orbital make-up of the electronic states", "method": {"name": "r²SCAN, with Löwdin's projections of the states", "program": "our DFT code", "known_error": "In our tests on 61 crystals, our DFT code and VASP agreed within 0.05 eV on a centre and 1 point on a share nine times in ten, but another choice of orbitals often changes a share by 10 to 60% of itself, and typically moves a centre by 0.1 eV, or by 0.3 for an early metal's d and 0.7 for a metal's p."}, "notes": ["Our DFT code projects the states on free atoms' orbitals, made orthogonal by Löwdin's method, and our own script averages over energy, so counts and shares are approximate.", "A shell's centre is the mean energy of the middle 80% of its filled states, over all its element's atoms, and its marks are the means around their 10% and 90% points. Its count includes its share of the bonds, so a formally empty shell has one too.", "Energies are from the Fermi level, and states are counted down to −12 eV. A shell may have gaps between its marks, so its centre is a mean and needn't be a level. Weight in a distant band can pull a mark far out, and the centre too.", "Densities of states are of both spins, and are converged to about 5%, except beside narrow peaks and in dips. Those at the Fermi level are averaged over about 0.1 eV, so beside a steep edge they take in its tail.", "The rest of the states lies in shells that aren't named, such as most elements' outer s, or in no orbital, as between the atoms. Most metals' empty p shells aren't projected on, so their neighbours' counts and shares take in part of that weight.", "The remaining notes are on the crystal's structure and ground state.", "r²SCAN can give a metal moments that are too large, or that the real one lacks, and can choose the wrong order."], "caution": "The crystal's structure or ground state is in some doubt; see the notes after the results.", "structure": {"cell": {"a": 3.01, "c": 9.094}, "sites": [["Mn", "1a", 0, 0, 0], ["Fe", "2g", 0, 0, 0.333], ["Rh", "1d", 0.5, 0.5, 0.5], ["Rh", "2h", 0.5, 0.5, 0.1762]], "relaxed_in": "r²SCAN", "starting_structure": "a guess, made by putting other elements into another crystal's structure, and relaxing or resizing it with learned potentials"}, "values": {"filled_shells": {"Mn 3d": {"electrons_per_atom": 5.5, "centre_eV": -2.64, "lower_mark_eV": -4.6, "upper_mark_eV": -1.0}, "Fe 3d": {"electrons_per_atom": 6.4, "centre_eV": -4.14, "lower_mark_eV": -5.8, "upper_mark_eV": -1.8}, "Rh 4d": {"electrons_per_atom": 8.4, "centre_eV": -2.99, "lower_mark_eV": -5.3, "upper_mark_eV": -1.2}}, "states_at_the_fermi_level_per_eV_per_atom": 0.22, "mean_states_per_eV_per_atom_in_ranges_from_the_fermi_level": {"−1.5 to 0 eV": 0.73, "−0.3 to 0 eV": 0.17, "0 to 0.3 eV": 0.52, "0 to 1.5 eV": 1.01}, "shares_at_the_fermi_level_percent": {"Fe 3d": 45, "Rh 4d": 22, "Mn 3d": 8, "the rest": 25}, "states_at_the_fermi_level_per_eV_per_atom_of_its_element": {"Mn 3d": 0.11, "Fe 3d": 0.3, "Rh 4d": 0.097}}, "ground_state": {"method": "r²SCAN", "program": "our DFT code", "energy_above_hull_meV_per_atom": 0, "magnetic_order": "ferromagnetic"}, "notes_on_the_results": {"notes": ["Within 1.5 eV of the Fermi level the density of states, per eV and atom and averaged over about 0.1 eV, is highest (1.55) at +0.75 eV. Within 1.5 eV of the Fermi level it is lowest (0.17) at −0.25 eV.", "The remaining notes are on the crystal's structure and ground state.", "The ground state leaves out spin–orbit coupling, which is strong on Rh, and can change or remove the moments, and with them the order and any gap."]}, "run_times": {"this_property": ["Our DFT code, r²SCAN single point with density of states (6 atoms, 576 k-points, 3,872-point k-mesh for the density of states, spin-polarised): 32 s on 16 vCPUs (AMD EPYC)."]}}